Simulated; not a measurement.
{"material": "I4₁md NbP(101) on F-43m InP(110)", "family": "metals on semiconductors and insulators", "design": {"substrate": "InP", "film": "NbP", "fit": 1}, "method": "One abrupt interface between two stoichiometric slabs in vacuum, at 0 K, with the film strained to the substrate. Indices are on the axes of each space group's standard setting. Each crystal was relaxed beforehand in r²SCAN+rVV10 in VASP. The learned potential PET-MAD ranked its faces and endings, and with D3 chose the arrangement, and but for magnetic metals and some other magnets set the film's thinning and inner displacements and each slab's far face, which DFT holds as they are. r²SCAN+rVV10 in our DFT code (PAW, 480 eV, dipole correction) relaxed up to 6 Å on each side of the interface, and the same atoms of each slab alone, for up to three pairs of endings. The values are those of the pair with the highest work of separation less the cost of its two cuts, which is the potential's less what the bare slabs gain in DFT. Band edges are those of the unstrained bulk crystals in HSE06, plus any spin–orbit shift from r²SCAN in VASP, lined up by the atoms' potentials in each slab's middle, and followed to the interface along any field there.", "check_against_measurements": {"summary": "The barriers were compared with published measurements on 249 pairs, whatever face was measured and with a pair's two barriers related by its measured gap, and were 0.45 eV off for electrons and 0.53 for holes (root mean square), with the largest misses on wide gaps. Their differences between two substrates under one metal beat predicting none, though for electrons only narrowly without the gaps of over 5 eV, but those between two metals on one substrate didn't: they were 0.44 eV off against 0.38, though 70% of those measured at 0.2 eV or more had the right sign. The works were compared with those of 62 pairs, mostly from liquid drops on ceramics or glass and then raised by 28% (the median by which the solid metals' calculated surface energies exceed their liquids' measured surface tensions), and were 0.76 J/m² too high on average, most of all on nitrides, SiC and diamond, and their differences were worse than predicting none (1.04 against 0.54 J/m²). The dipole is unchecked. Where two metals' barriers were calculated to differ by 0.65 eV or more, the measured difference was typically a third of that, so a ranking of metals is the calculation's, and may not hold in real contacts. The 25 electron barriers that were calculated at 0.6 eV or less, with 1.5 eV or more for holes, were 0.5 eV too low on average. About a fifth of the library was added after this comparison: most of its magnets, ordered alloys and semimetals, every crystal of over 24 atoms, and those with Pr, Nd or a noble gas. Eleven electron barriers with those metals, seven of them Cr's, were then 0.77 eV off, or 0.43 without Cr on BN, which was 2.2 eV too low. Three more were stopped unfinished.", "properties": {"electron barrier": {"bar": "missed, with an error in a change of substrate of 0.63 eV, against a bar of 0.40 and 1.31 for predicting no change", "least_change_taken_as_resolved": "0.65 eV"}, "hole barrier": {"bar": "missed, with an error in a change of substrate of 0.80 eV, against a bar of 0.40 and 1.71 for predicting no change", "least_change_taken_as_resolved": "0.8 eV"}}, "failed": {"a barrier's change between two metals on one substrate": "an error of 0.44 eV, against a bar of 0.40 and 0.38 for predicting no change", "work of separation": "an error in a change of 1.04 J/m², against a bar of 0.45 and 0.54 for predicting no change"}}, "known_limit": "Against measurements of liquid metals on crystals with a gap, this method's works of separation did worse than predicting no change. They are those of ideal, clean faces, and can be many times the measured ones, above all on diamond, SiC and nitrides. Our DFT code often warns that a k-mesh, which is shifted off Γ, lacks the crystal's symmetry. For 107 bulk crystals with that warning, the HSE06 gaps were within 0.1 eV of VASP's. Its effect on the slabs is untested.", "warnings": ["Nothing tests how far the two crystals would react in time, or whether this interface could be grown. Other faces, endings or oxygen contents can give very different values."], "caution": "Some of these results are doubtful; see the notes after them.", "substrate": {"formula": "InP", "space_group": "F-43m", "lattice_lengths_A": [5.886, 5.886, 5.886], "face": "(110)", "cells_in_the_ending": 1, "outer_planes_before_relaxing": "InP, InP at 2.1 Å", "on_the_relaxed_bare_face": "each element's outermost atom lies at a depth of 0.0 Å for P and 0.7 Å for In", "hse06_gap_eV": 1.38, "r2scan_rvv10_gap_without_spin_orbit_coupling_eV": 1.06, "spin_orbit_coupling_included": true, "bare_ionisation_energy_eV": 5.61, "bare_electron_affinity_eV": 4.23}, "film": {"formula": "NbP", "space_group": "I4_1md", "lattice_lengths_A": [3.334, 3.334, 11.399], "face": "(101)", "cells_in_the_ending": 1, "outer_planes_before_relaxing": "P, Nb at 0.5 Å, Nb at 1.3 Å, P at 2.4 Å", "on_the_relaxed_bare_face": "each element's outermost atom lies at a depth of 0.0 Å for P and 0.5 Å for Nb", "note": "The lattice lengths are the unstrained crystal's, and the bare levels the strained film's.", "bare_work_function_eV": 4.5}, "fit": "5 cells of NbP(101) on 4 of InP(110), with [1-5-1] along [1-1-1], in 98.0 Å² and 168 atoms; the film is strained by −0.1% and −0.9% in the plane and +0.5% along its normal", "values": {"electron_barrier_eV": 0.25, "hole_barrier_eV": 1.14, "work_of_separation_J_per_m2": 1.7, "shortest_distance_across_A": 2.5, "interface_dipole_eV": 0.02}, "standard_errors": {}, "definitions": {"electron_barrier_eV": "The substrate's conduction edge less the Fermi level.", "hole_barrier_eV": "The Fermi level less the substrate's valence edge.", "work_of_separation_J_per_m2": "The energy to part the interface into two relaxed slabs, with the film still strained.", "shortest_distance_across_A": "The shortest distance between an atom of the substrate and one of the film.", "interface_dipole_eV": "How far joining raises the film's levels against the substrate's, from where a common vacuum level puts them."}, "search": ["the learned potential PET-MAD, with D3's dispersion, relaxed 32 placings of 2 pairs of endings, and has a work of separation of 2.06 J/m² for this one", "InP ends, before relaxing and in one cell of its face, in InP, InP at 2.1 Å", "NbP ends, before relaxing and in one cell of its face, in P, Nb at 0.5 Å, Nb at 1.3 Å, P at 2.4 Å"], "other_endings": ["in the same DFT with NbP ending in P, P at 0.8 Å, Nb at 1.3 Å, Nb at 2.1 Å, which ranks 0.29 J/m² behind: electron barrier 0.20 eV, hole barrier 1.18 eV, dipole +1.08 eV and work of separation 1.57 J/m², with a bare work function of 5.52 eV for NbP and P–P nearest across (its joined cell's furthest atom, of In, moved 0.45 Å)"], "bonding": "shortest distance across 2.50 Å (Nb–P, the film's atom first); contacts within 1.17 times their covalent radii and 0.7 Å of both atoms' shortest: Nb–P 12.2 per nm² at 2.50–2.67 Å, P–In 5.1 per nm² at 2.61–2.73 Å, Nb–In 5.1 per nm² at 2.75–3.11 Å", "structure": {"cell_A": [[8.324, 5.886, 0.0], [-8.324, 5.886, 0.0], [0.0, 0.0, 48.0]], "symbols": "In P In P In P In P In P In P In P In P In P In P In P In P In P In P In P In P In P In P In P In P In P In P In P In P In P In P In P In P In P In P In P In P In P In P In P In P In P In P In P In P In P In P In P In P P Nb Nb P P Nb Nb P P Nb Nb P P Nb Nb P P Nb Nb P P Nb Nb P P Nb Nb P P Nb Nb P P Nb Nb P P Nb Nb P P Nb Nb P P Nb Nb P P Nb Nb P P Nb Nb P P Nb Nb P P Nb Nb P P Nb Nb P P Nb Nb P P Nb Nb P P Nb Nb P", "substrate_atoms": 88, "positions_from_the_learned_potential_A": [[-4.16, 5.47, 7.38], [-2.08, 10.12, 6.72], [-2.08, 8.82, 8.94], [-4.16, 7.35, 9.04], [-4.16, 5.87, 11.13], [-2.08, 10.27, 11.07], [-2.08, 8.83, 13.18], [-4.16, 7.36, 13.18], [-4.16, 5.89, 15.26], [-2.08, 10.3, 15.26], [-2.08, 8.83, 17.34], [-4.16, 7.36, 17.34], [-4.16, 5.89, 19.42], [-2.08, 10.3, 19.42], [-2.08, 8.83, 21.5], [-4.16, 7.36, 21.5], [-4.16, 5.81, 23.51], [6.26, 4.44, 23.57], [-2.09, 9.1, 25.86], [-4.17, 7.57, 25.36], [-4.18, 6.05, 27.27], [-1.03, 9.43, 28.45], [-0.0, 11.35, 7.38], [2.08, 4.23, 6.72], [2.08, 2.93, 8.94], [0.0, 1.47, 9.04], [0.0, 11.75, 11.13], [2.08, 4.38, 11.07], [2.08, 2.94, 13.18], [0.0, 1.47, 13.18], [0.0, 0.0, 15.26], [2.08, 4.41, 15.26], [2.08, 2.94, 17.34], [0.0, 1.47, 17.34], [0.0, 0.0, 19.42], [2.08, 4.41, 19.42], [2.08, 2.94, 21.5], [0.0, 1.47, 21.5], [0.06, 11.71, 23.5], [2.06, 4.44, 23.57], [2.09, 3.23, 25.86], [0.07, 1.65, 25.38], [-7.77, 6.11, 27.3], [0.96, 3.55, 28.45], [-0.0, 5.47, 7.38], [2.08, 10.12, 6.72], [2.08, 8.82, 8.94], [0.0, 7.35, 9.04], [0.0, 5.87, 11.13], [2.08, 10.27, 11.07], [2.08, 8.83, 13.18], [0.0, 7.36, 13.18], [0.0, 5.89, 15.26], [2.08, 10.3, 15.26], [2.08, 8.83, 17.34], [0.0, 7.36, 17.34], [0.0, 5.89, 19.42], [2.08, 10.3, 19.42], [2.08, 8.83, 21.5], [0.0, 7.36, 21.5], [-0.06, 5.81, 23.5], [2.11, 10.19, 23.74], [2.17, 8.63, 25.91], [-0.08, 7.52, 25.38], [-0.58, 6.08, 27.29], [2.4, 9.39, 28.4], [4.16, 5.47, 7.38], [-2.08, 4.23, 6.72], [-2.08, 2.93, 8.94], [4.16, 7.35, 9.04], [4.16, 5.87, 11.13], [-2.08, 4.38, 11.07], [-2.08, 2.94, 13.18], [4.16, 7.36, 13.18], [4.16, 5.89, 15.26], [-2.08, 4.41, 15.26], [-2.08, 2.94, 17.34], [4.16, 7.36, 17.34], [4.16, 5.89, 19.42], [-2.08, 4.41, 19.42], [-2.08, 2.94, 21.5], [4.16, 7.36, 21.5], [4.16, 5.88, 23.52], [-2.12, 4.31, 23.74], [-2.19, 2.75, 25.9], [4.15, 7.07, 25.73], [4.16, 4.89, 27.26], [-2.47, 3.5, 28.4], [4.12, 7.11, 41.28], [-5.86, 5.04, 40.07], [2.47, 7.63, 39.43], [-4.19, 3.6, 38.9], [4.13, 6.33, 38.04], [2.47, 9.91, 36.99], [2.47, 6.74, 36.19], [4.13, 8.56, 35.65], [4.13, 5.38, 34.86], [2.47, 8.98, 33.78], [2.46, 5.8, 32.99], [4.13, 7.62, 32.44], [-5.86, 4.44, 31.64], [2.48, 8.06, 30.54], [-4.19, 4.8, 29.73], [4.13, 6.67, 29.32], [-0.87, 1.23, 41.28], [-2.53, 5.04, 40.07], [5.8, 7.63, 39.43], [-0.86, 3.6, 38.9], [7.46, 6.33, 38.04], [-2.53, 4.02, 36.99], [5.8, 6.74, 36.19], [-0.86, 2.67, 35.65], [7.46, 5.38, 34.86], [-2.53, 3.09, 33.78], [5.8, 5.8, 32.99], [-0.86, 1.74, 32.43], [-2.53, 4.44, 31.64], [-2.54, 2.18, 30.54], [-0.84, 4.85, 29.76], [-0.9, 0.81, 29.37], [-5.87, 7.11, 41.28], [0.8, 5.04, 40.07], [0.8, 1.75, 39.43], [2.47, 3.6, 38.9], [-5.86, 6.33, 38.04], [0.8, 4.02, 36.99], [0.8, 0.86, 36.19], [2.46, 2.67, 35.65], [-5.86, 5.38, 34.86], [0.8, 3.09, 33.79], [-7.52, 5.8, 32.99], [-5.86, 7.62, 32.44], [0.78, 4.45, 31.67], [0.82, 2.19, 30.57], [2.47, 4.89, 29.89], [-5.83, 6.72, 29.28], [0.79, 7.11, 41.28], [-0.86, 10.92, 40.07], [-0.86, 7.63, 39.43], [0.8, 9.49, 38.9], [0.8, 6.33, 38.04], [-0.86, 9.91, 36.99], [-0.86, 6.74, 36.19], [0.8, 8.56, 35.65], [0.8, 5.38, 34.86], [-0.86, 8.97, 33.79], [-0.87, 5.8, 32.99], [0.8, 7.63, 32.43], [-0.85, 10.34, 31.68], [-0.88, 8.08, 30.57], [0.77, 10.73, 29.76], [0.84, 6.69, 29.38], [-2.54, 7.11, 41.28], [4.13, 5.04, 40.07], [-4.19, 7.63, 39.43], [-2.53, 9.49, 38.9], [-2.53, 6.33, 38.04], [4.13, 4.02, 36.99], [-4.19, 6.74, 36.19], [-2.53, 8.56, 35.65], [-2.53, 5.38, 34.86], [4.13, 3.08, 33.8], [-4.19, 5.8, 32.97], [-2.53, 7.62, 32.44], [4.13, 4.43, 31.69], [-4.19, 8.06, 30.63], [5.78, 4.89, 29.89], [-2.55, 6.72, 29.29]], "relaxed_positions_A": [[-4.16, 5.47, 7.38], [-2.08, 10.12, 6.72], [-2.08, 8.82, 8.94], [-4.16, 7.35, 9.04], [-4.16, 5.87, 11.13], [-2.08, 10.27, 11.07], [-2.08, 8.83, 13.18], [-4.16, 7.36, 13.18], [-4.16, 5.89, 15.26], [-2.08, 10.3, 15.26], [-2.08, 8.83, 17.34], [-4.16, 7.36, 17.34], [-4.16, 5.89, 19.42], [-2.08, 10.3, 19.42], [-2.08, 8.83, 21.5], [-4.16, 7.36, 21.5], [-4.16, 5.82, 23.52], [6.26, 4.4, 23.62], [-2.01, 8.96, 25.86], [-4.15, 7.58, 25.37], [-4.18, 6.04, 27.26], [-1.12, 9.47, 28.37], [-0.0, 11.35, 7.38], [2.08, 4.23, 6.72], [2.08, 2.93, 8.94], [0.0, 1.47, 9.04], [0.0, 11.75, 11.13], [2.08, 4.38, 11.07], [2.08, 2.94, 13.18], [0.0, 1.47, 13.18], [0.0, 0.0, 15.26], [2.08, 4.41, 15.26], [2.08, 2.94, 17.34], [0.0, 1.47, 17.34], [0.0, 0.0, 19.42], [2.08, 4.41, 19.42], [2.08, 2.94, 21.5], [0.0, 1.47, 21.5], [0.05, 11.69, 23.49], [2.08, 4.41, 23.6], [2.06, 3.14, 25.87], [0.03, 1.59, 25.39], [-7.94, 5.91, 27.24], [1.05, 3.58, 28.39], [-0.0, 5.47, 7.38], [2.08, 10.12, 6.72], [2.08, 8.82, 8.94], [0.0, 7.35, 9.04], [0.0, 5.87, 11.13], [2.08, 10.27, 11.07], [2.08, 8.83, 13.18], [0.0, 7.36, 13.18], [0.0, 5.89, 15.26], [2.08, 10.3, 15.26], [2.08, 8.83, 17.34], [0.0, 7.36, 17.34], [0.0, 5.89, 19.42], [2.08, 10.3, 19.42], [2.08, 8.83, 21.5], [0.0, 7.36, 21.5], [-0.04, 5.79, 23.47], [2.11, 10.19, 23.73], [2.21, 8.66, 25.91], [0.01, 7.42, 25.4], [-0.39, 5.84, 27.23], [2.4, 9.41, 28.38], [4.16, 5.47, 7.38], [-2.08, 4.23, 6.72], [-2.08, 2.93, 8.94], [4.16, 7.35, 9.04], [4.16, 5.87, 11.13], [-2.08, 4.38, 11.07], [-2.08, 2.94, 13.18], [4.16, 7.36, 13.18], [4.16, 5.89, 15.26], [-2.08, 4.41, 15.26], [-2.08, 2.94, 17.34], [4.16, 7.36, 17.34], [4.16, 5.89, 19.42], [-2.08, 4.41, 19.42], [-2.08, 2.94, 21.5], [4.16, 7.36, 21.5], [4.17, 5.87, 23.53], [-2.11, 4.31, 23.73], [-2.19, 2.78, 25.91], [4.18, 7.08, 25.72], [4.14, 4.94, 27.28], [-2.47, 3.52, 28.38], [4.11, 7.15, 41.3], [-5.86, 5.08, 40.09], [2.46, 7.67, 39.44], [-4.2, 3.64, 38.92], [4.12, 6.36, 38.05], [2.46, 9.95, 37.01], [2.46, 6.78, 36.2], [4.12, 8.59, 35.67], [4.12, 5.42, 34.87], [2.46, 9.02, 33.78], [2.45, 5.85, 33.0], [4.12, 7.67, 32.45], [-5.87, 4.49, 31.64], [2.45, 8.11, 30.56], [-4.2, 4.81, 29.73], [4.12, 6.71, 29.37], [-0.88, 1.26, 41.3], [-2.53, 5.08, 40.09], [5.79, 7.67, 39.44], [-0.87, 3.64, 38.92], [7.45, 6.36, 38.05], [-2.54, 4.06, 37.01], [5.79, 6.78, 36.2], [-0.87, 2.71, 35.67], [7.45, 5.42, 34.87], [-2.54, 3.13, 33.78], [5.79, 5.85, 33.0], [-0.86, 1.78, 32.45], [-2.54, 4.49, 31.65], [-2.53, 2.23, 30.56], [-0.84, 4.87, 29.77], [-0.87, 0.85, 29.37], [-5.87, 7.15, 41.3], [0.8, 5.08, 40.09], [0.79, 1.79, 39.44], [2.46, 3.64, 38.92], [-5.87, 6.36, 38.05], [0.79, 4.06, 37.01], [0.79, 0.9, 36.2], [2.46, 2.71, 35.67], [-5.87, 5.42, 34.87], [0.8, 3.13, 33.8], [-7.52, 5.85, 32.99], [-5.87, 7.66, 32.44], [0.78, 4.48, 31.68], [0.81, 2.22, 30.57], [2.47, 4.97, 29.91], [-5.85, 6.73, 29.24], [0.78, 7.15, 41.3], [-0.87, 10.96, 40.09], [-0.87, 7.67, 39.44], [0.79, 9.53, 38.92], [0.79, 6.36, 38.05], [-0.87, 9.95, 37.01], [-0.87, 6.78, 36.2], [0.79, 8.59, 35.67], [0.79, 5.42, 34.87], [-0.88, 9.02, 33.8], [-0.88, 5.85, 33.0], [0.78, 7.67, 32.45], [-0.86, 10.37, 31.67], [-0.9, 8.11, 30.56], [0.76, 10.75, 29.76], [0.79, 6.74, 29.37], [-2.55, 7.15, 41.3], [4.13, 5.08, 40.09], [-4.2, 7.67, 39.44], [-2.54, 9.53, 38.92], [-2.54, 6.36, 38.05], [4.12, 4.06, 37.01], [-4.2, 6.78, 36.2], [-2.54, 8.59, 35.67], [-2.54, 5.42, 34.87], [4.12, 3.12, 33.8], [-4.2, 5.85, 32.98], [-2.54, 7.67, 32.44], [4.12, 4.44, 31.69], [-4.2, 8.08, 30.58], [5.77, 4.96, 29.9], [-2.56, 6.73, 29.25]], "largest_force_eV_per_A": 0.05}, "notes_on_the_results": {"warnings": ["The joined cell has rearranged, moving an atom of P in InP by 1.5 Å, and another search could end elsewhere.", "The crystals have begun to react or mix, and the values include that. These atoms have lost at least half of their shortest bonds to their own crystal, and are bonded to the other: 1 In of InP (from P to P)."]}, "run_times": ["structure search with the learned potential PET-MAD and D3 (168 atoms): 279 s on 16 vCPUs (Intel Xeon).", "r²SCAN+rVV10 potentials and edges of a bulk crystal in our DFT code (2 atoms): 13 s on 16 vCPUs (Intel Xeon).", "HSE06 band edges of a bulk crystal in our DFT code (2 atoms): 19 s on 16 vCPUs (Intel Xeon).", "r²SCAN+rVV10 relaxation of a slab in our DFT code, 5 runs (80 to 168 atoms): 78 to 449 s each on 16 vCPUs (AMD EPYC).", "r²SCAN+rVV10 single point of a slab in our DFT code, 2 runs (168 atoms): 156 to 345 s each on 60 vCPUs (AMD EPYC).", "r²SCAN+rVV10 single point of a slab in our DFT code, 3 runs (80 to 88 atoms): 32 to 107 s each on 16 vCPUs (AMD EPYC)."]}